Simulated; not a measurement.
{"property": "local vibrational modes of a defect", "host": "fluorite CaF₂", "formula": "CaF2", "defect": "O on a site of F paired with a vacancy of F", "symbol": "O_F–v_F", "charge": "+1", "space_group_of_the_host": "Fm-3m", "series": ["Local modes of O on a site of F paired with another defect, in fluorite CaF₂", "Local modes of O_F–v_F in fluorite CaF₂, by charge", "Local modes of O_F–v_F(+1) across hosts"], "method": "Every value is calculated by DFT, and not measured, in the plane-wave PAW program VASP 6.6.1, and is in the meta-GGA r²SCAN unless it's under another method's name. The cell has 72 sites, on the lattice of r²SCAN in our DFT code, with one mean-value k-point, a cutoff of 500 eV and the PAW files Ca_sv_GW, F_GW_new and O_GW_new. Its charge has a uniform background, and its forces no correction for that. Each run began with a rough one in PBEsol, from neutral atoms, whose mismatch in charge can set off a BRMIX warning there. The form and spin that it starts from were the lowest at this charge in HSE06, in a search of many sites, shapes and spins in our DFT code, on an earlier build, in which this charge is stable for some Fermi levels. That leaves out states whose carrier spreads into the host's bands. Such a search misses a lower form in about 4% of cases. r²SCAN relaxed that start, and moved the light atom (O#1) by ±0.02 Å along three axes. The other force constants began as the perfect supercell's in r²SCAN, with guessed springs for new bonds. Those that a local mode needs were then calculated, by further moves along it, until at least 95% of it lay along calculated moves. That analysis is by our own code. To compare methods, the screened hybrid HSE06 and the GGAs PBEsol and RPBE were each set to relax the defect in that cell, and to move it there along the highest of those modes, up to three (only the highest of a degenerate set), allowing for a small change in their shape. All keep that one lattice. Each method's own would change its values. There is no dispersion term, spin–orbit coupling, temperature or zero-point expansion of the lattice.", "lab_check": "For modes of heavier atoms, r²SCAN passed a check against 45 measured lines in semiconductors, with none in an oxide. It found no mode for one. Its harmonic values of the rest were 2.0% off on average and 9% at worst, and its changes between defects in one host were 8% off, with the right sign in 269 of the 270 that were over 3%. HSE06 was about 2% off, and PBEsol and RPBE 3 to 4% too low. Over both H and heavier atoms, 45 isotope shifts were 4.6% off. Most of the measured lines were read in abstracts, reviews and tables, and no mode in a gap of the host's bands was among them.", "known_error": "In 95 defects in oxides, nitrides and other crystals with wide gaps, a cell of about twice this size changed local modes by 0.5% on average and 2.6% at most, but for one that relaxed otherwise. A 2×2×2 k-mesh changed those of about 120 defects by 0.2% on average and 3% at most. Harder PAW files at 950 eV changed 115 defects' modes by 0.5% on average and 7% at most. Moving every atom changed three defects' by at most 0.2%. A mode near a band's edge can count as local in one cell and not in another, and one can be missed if it's weakly localised, above all in a gap, or if it lies mostly on a displaced neighbour. Under 1,000 cm⁻¹ HSE06's values, which come from its forces, are now and then rough. ", "definitions": "A local mode here lies outside the perfect crystal's phonon bands (over 1% above their top, or in a gap and 2.5% clear of them), and has at least 30% of its kinetic energy on the light atoms and their neighbours. The defect's other atoms may have modes of their own, which are given apart, and only where they were calculated and lie over 2% above the bands. The point group is that of the atoms within about 3 Å of the defect, to 0.05 Å. Modes that it makes degenerate are given as one, at their mean, since the cell's shape and its k-points can split them, and can lower the point group too. Wavenumbers are harmonic unless they're called anharmonic, and are for each element's commonest isotope. Whether a mode shows in infrared absorption or Raman scattering isn't calculated. A light atom's force constants and own wavenumbers are with every other atom held, along its three principal axes, and aren't lines of a spectrum. Its quartiles are those of the wavenumbers among which its kinetic energy along that axis is shared once all atoms move. Inside the host's bands these are rough, since they rest mostly on the perfect crystal's force constants, and are no sharp lines. A small v is a vacancy.", "structure_in_r²SCAN": {"shape": "One O lies 0.36 Å from a 4-fold site of F, with 4 Ca at 2.30 to 2.62 Å and 4 F at 2.74 to 2.75 Å. A 4-fold site of F is empty, 2.35 Å from the O.", "point_group": "C2v", "atoms_Å": {"O#1": "0.000 0.000 0.000", "Ca#2": "-1.492 -1.487 0.928", "Ca#3": "1.486 1.493 0.928", "Ca#4": "1.360 -1.362 -1.742", "Ca#5": "-1.382 1.381 -1.739", "F#6": "2.713 0.022 -0.392", "F#7": "-0.010 2.718 -0.367", "F#8": "-2.721 0.007 -0.366", "F#9": "-0.026 -2.721 -0.393"}, "largest_force_left_eV/Å": 0.005}, "electrons_in_r²SCAN": {"net_spin_μB": 1, "moments_in_the_atoms'_spheres_μB": {"O#1": 0.77}, "least_gap_within_one_spin_at_the_k_point_eV": 2.05, "energies_of_other_net_spins_above_it_unrelaxed_eV": {"3 μB": 7.39}}, "top_of_the_host's_phonon_bands_in_r²SCAN": "440 cm⁻¹, from the force constants of a perfect cell of 120 sites. Those lack the long-range field of the longest longitudinal optical waves, which may lie higher, or in a gap. Without that field a gap among the optical bands can also close, and a mode in it then isn't listed.", "local_modes": [{"r²SCAN_wavenumber_cm⁻¹": 448, "degeneracy": 1, "lies": "2% above the host's phonon bands, but so near them that the longest longitudinal optical waves, which the cell lacks, may reach it", "shares_of_its_kinetic_energy": {"O#1": 0.53, "Ca#3": 0.08, "Ca#2": 0.07}, "moves_for_a_longest_of_1": {"O#1": "-0.71 -0.71 0.00", "Ca#2": "0.15 0.15 -0.08", "Ca#3": "0.15 0.16 0.09", "Ca#5": "0.04 0.04 0.00", "F#6": "0.08 -0.12 -0.07", "F#7": "-0.13 0.06 -0.06", "F#8": "0.07 -0.12 0.05", "F#9": "-0.12 0.08 0.07"}, "changes_of_bonds_with_those_moves": {"O#1–Ca#3": 1.15, "O#1–Ca#2": -1.15, "O#1–F#6": 0.8, "O#1–F#7": 0.77, "O#1–F#8": -0.77, "O#1–F#9": -0.8}, "direction_of_O#1's_move": "0° from a ⟨110⟩ direction", "isotopes_in_r²SCAN": [{"change": "¹⁸O in place of ¹⁶O at O#1", "no_value": "It then mixes with other modes, or no longer counts as local."}], "by_method_cm⁻¹": {"r²SCAN": 448, "HSE06": 456, "PBEsol": 429, "RPBE": 455}, "methods'_range_as_%_of_their_mean": 6.0}], "light_atoms_in_r²SCAN": [{"atom": "O#1", "neighbours_Å": {"Ca#3": 2.302, "Ca#2": 2.302, "Ca#4": 2.596, "Ca#5": 2.615, "F#6": 2.741, "F#7": 2.743, "F#8": 2.746, "F#9": 2.749}, "principal_axes": [{"axis": "-0.71 -0.71 0.00", "force_constant_eV/Å²": 9.0, "own_wavenumber_cm⁻¹": 391, "quartiles_cm⁻¹": [360, 450, 450]}, {"axis": "-0.57 0.58 0.58", "force_constant_eV/Å²": 3.36, "own_wavenumber_cm⁻¹": 239, "quartiles_cm⁻¹": [150, 220, 300]}, {"axis": "0.41 -0.41 0.81", "force_constant_eV/Å²": 3.27, "own_wavenumber_cm⁻¹": 236, "quartiles_cm⁻¹": [170, 210, 300]}]}], "bonds_by_method_Å": {"mean from O#1 to Ca#3 and Ca#2": {"r²SCAN": 2.302, "HSE06": 2.294, "PBEsol": 2.294, "RPBE": 2.286}}, "host_crystal": {"primitive_cell_Å": ["2.7193 -2.7193 0.0000", "-2.7193 0.0000 -2.7193", "2.7193 2.7193 0.0000"], "supercell_matrices": {"72 sites": [[-2, -3, 0], [-2, -3, -3], [2, -1, 1]]}}, "run_times": ["r²SCAN relaxation, force constants and local modes, in VASP, in the small cell (71 atoms): 3,797 s on 16 vCPUs (AMD EPYC).", "HSE06 relaxation and displacements, in VASP, in the small cell (71 atoms): 3,024 s on 32 vCPUs (AMD EPYC).", "PBEsol relaxation and displacements, in VASP, in the small cell (71 atoms): 735 s on 16 vCPUs (AMD EPYC).", "RPBE relaxation and displacements, in VASP, in the small cell (71 atoms): 788 s on 16 vCPUs (AMD EPYC).", "r²SCAN single point at another spin, in VASP, in the small cell (71 atoms): 439 s on 16 vCPUs (AMD EPYC)."]}